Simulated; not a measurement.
{"series": "Adsorption of the dimethylaminosilanes on TiN(111), with a full layer of NH in the places of the next N", "what_changes": "the number of amino groups", "about": "These values are gathered from the members' own records, and the series may have further members that aren't given here. A pair of members is compared in the methods that have both. The methods disagree on it if two put it in opposite orders, each by more than any stated margin, and it's otherwise too close to tell if one is within that margin. Signs are counted likewise. A percentage is null where the mean size is within the margin. Agreement between methods doesn't show that they're right.", "quantities": [{"quantity": "adsorption energy, in eV", "methods_and_checks": ["Plane-wave PAW DFT, with one adsorbate in a periodic slab's cell. A learned potential proposed the poses, r²SCAN+rVV10 relaxed the best, and the other functionals took its lowest structure, which they relaxed again on metals and left as it was elsewhere, so another form may be lower in them. Each value is for the lowest structure found in which the adsorbate stays whole, counted from the clean slab and the free adsorbate, and is negative for binding. A member that reacted in every start, or in effect in its lowest structure, is missing. Reactions weren't searched for and no barrier was calculated, so a member with no remark on a lower product may be only metastable too. Members can also differ in their cell, as each one's coverage shows, and unlike surfaces in their slab's thickness and in how fully they're ended."], "members": [{"member": "SiH4", "note": "1.1 per nm²; no bond to the surface; its class is unchecked against measurements", "r²SCAN+rVV10": -0.21, "rev-vdW-DF2": -0.2, "vdW-DF2": -0.21}, {"member": "SiH3(NMe2)", "note": "1.1 per nm²; hydrogen-bonded; its class is unchecked against measurements", "r²SCAN+rVV10": -0.48, "rev-vdW-DF2": -0.45, "vdW-DF2": -0.47}, {"member": "SiH2(NMe2)2", "note": "1.1 per nm²; hydrogen-bonded; its class is unchecked against measurements", "r²SCAN+rVV10": -0.53, "rev-vdW-DF2": -0.47, "vdW-DF2": -0.5}, {"member": "SiH(NMe2)3", "note": "1.1 per nm²; no bond to the surface; its class is unchecked against measurements", "r²SCAN+rVV10": -0.69, "rev-vdW-DF2": -0.59, "vdW-DF2": -0.63}], "agreement": {"margin": 0.05, "all methods": {"on_each_member's_sign": {"agree": 4, "disagree": 0}, "on_each_pair's_order": {"agree": 5, "disagree": 0, "too_close_to_tell": 1}}, "rev-vdW-DF2 against r²SCAN+rVV10": {"on_each_member's_sign": {"agree": 4, "disagree": 0}, "on_each_pair's_order": {"agree": 5, "disagree": 0, "too_close_to_tell": 1}, "mean_difference": 0.05, "mean_absolute_difference_as_percent_of_the_mean_size": 10.5, "mean_absolute_difference_in_changes_between_members_as_percent_of_their_mean_size": 20.1}, "vdW-DF2 against r²SCAN+rVV10": {"on_each_member's_sign": {"agree": 4, "disagree": 0}, "on_each_pair's_order": {"agree": 5, "disagree": 0, "too_close_to_tell": 1}, "mean_difference": 0.025, "mean_absolute_difference_as_percent_of_the_mean_size": 5.2, "mean_absolute_difference_in_changes_between_members_as_percent_of_their_mean_size": 13.4}}}]}